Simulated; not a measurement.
{"material": "amorphous Si₁₆Ge₁₃Se₇₁", "family": "chalcogenide glasses", "design": {"Ge": 13, "As": 0, "Sb": 0, "Si": 16, "Ga": 0, "chalcogens": {"Se": 100}}, "nominal_atomic_percent": {"Si": 16, "Ge": 13, "Se": 71.0}, "method": "One small cell of this glass, which a learned potential quenched from the melt. r²SCAN-D3 in the DFT code relaxed the atoms without spin, in a cell whose volume the potential had set, and HSE06 was run on the result. A gap lies between a cell's highest filled and lowest empty levels at Γ. The gap without tail states leaves about four orbitals per hundred atoms out of each band. The formation energy is from the elements' crystals, with no correction. The quench is many orders of magnitude faster than any real melt's, and the glass has no hydrogen or pores, so a deposited film may be denser or lighter. This composition may crystallise or unmix when it is really melted. In tests r²SCAN-D3 lowered the potential's resting cells by 20 to 75 meV/atom, so the potential's structures are approximate.", "check_against_measurements": "None of these values has been checked against measurements.", "atoms_in_the_cell": {"Ge": 11, "Se": 58, "Si": 13}, "shows_crystalline_order": false, "formation_energy_ev_per_atom": -0.267, "r2scan_gap_ev": 0.684, "r2scan_gap_without_tail_states_ev": 1.914, "hse06_gap_ev": 1.14, "hse06_gap_without_tail_states_ev": 2.541, "relaxation": {"converged": true, "steps": 28, "energy_change_ev": -1.276, "largest_force_left_ev_per_angstrom": 0.049}, "structure_from_the_learned_potential": {"cubic_cell_side_angstrom": 14.077, "positions_angstrom": {"Ge": [[10.409, 12.605, 6.115], [5.979, 7.766, 9.907], [11.341, 2.146, 1.711], [8.977, 1.773, 6.59], [0.81, 4.313, 8.739], [2.209, 6.587, 2.032], [11.567, 9.447, 4.783], [5.887, 10.751, 9.502], [5.006, 2.474, 12.204], [5.089, 5.823, 3.191], [8.257, 13.209, 8.969]], "Se": [[1.126, 3.412, 0.483], [10.029, 11.773, 8.29], [8.598, 12.555, 4.576], [2.45, 10.433, 3.386], [7.006, 1.392, 5.314], [3.71, 4.793, 1.523], [0.652, 6.675, 8.9], [0.752, 8.466, 5.486], [2.397, 2.891, 4.374], [6.204, 13.951, 14.016], [1.14, 10.088, 7.234], [10.319, 9.53, 13.126], [11.388, 5.112, 9.213], [11.626, 4.165, 0.511], [10.826, 13.257, 13.467], [4.429, 9.07, 8.677], [12.02, 8.982, 2.483], [6.013, 9.83, 4.435], [12.679, 7.762, 6.05], [9.224, 4.084, 6.067], [2.544, 12.052, 0.314], [11.05, 0.803, 6.007], [12.586, 11.15, 1.759], [0.276, 3.522, 10.917], [5.169, 0.873, 10.473], [3.488, 7.423, 3.857], [12.78, 2.754, 3.49], [5.196, 9.642, 0.601], [5.364, 7.327, 12.146], [6.178, 5.56, 9.137], [4.367, 1.366, 0.091], [4.851, 11.452, 11.545], [0.032, 6.056, 2.874], [5.617, 4.762, 5.251], [12.014, 3.393, 10.683], [3.479, 4.138, 11.567], [6.223, 12.501, 7.951], [8.272, 12.839, 11.332], [6.919, 3.822, 12.445], [2.994, 3.729, 8.029], [7.025, 6.782, 2.247], [8.057, 3.735, 2.492], [3.055, 11.098, 6.704], [8.509, 9.996, 1.97], [0.7, 13.768, 3.17], [13.494, 10.751, 12.225], [2.125, 0.254, 6.668], [8.613, 1.489, 8.899], [7.766, 9.307, 9.881], [9.37, 8.956, 5.56], [12.387, 11.589, 5.328], [11.65, 8.793, 9.582], [1.816, 8.258, 0.351], [12.435, 0.213, 0.779], [9.128, 1.582, 2.332], [13.712, 3.186, 7.015], [4.212, 13.737, 3.491], [12.946, 6.918, 12.272]], "Si": [[12.721, 6.815, 10.004], [1.774, 2.521, 6.536], [11.79, 11.169, 13.675], [7.468, 3.549, 4.718], [5.494, 5.212, 11.305], [13.578, 4.107, 1.771], [6.102, 13.345, 11.795], [2.509, 12.545, 2.534], [2.367, 0.62, 4.431], [12.105, 8.991, 11.805], [8.23, 10.358, 4.201], [6.493, 9.017, 2.362], [3.017, 10.005, 1.219]]}}, "structure_relaxed_by_dft": {"cubic_cell_side_angstrom": 14.077, "positions_angstrom": {"Ge": [[10.467, 12.492, 6.176], [6.133, 7.715, 9.853], [11.274, 2.237, 1.24], [9.002, 1.693, 6.353], [0.546, 4.056, 9.029], [2.196, 6.436, 2.002], [12.189, 9.446, 5.013], [5.883, 10.645, 9.358], [4.71, 2.465, 12.17], [4.944, 5.598, 3.0], [8.119, 13.286, 8.905]], "Se": [[0.946, 3.295, 0.063], [10.043, 11.974, 8.45], [8.746, 12.033, 4.638], [2.5, 10.372, 3.463], [7.199, 1.179, 4.905], [3.447, 4.467, 1.514], [0.881, 6.398, 9.197], [1.43, 9.384, 6.614], [2.066, 2.923, 4.456], [5.962, 14.03, 13.868], [1.138, 11.044, 8.351], [10.418, 9.615, 13.053], [11.088, 5.957, 9.483], [11.459, 4.416, 0.346], [10.702, 13.235, 13.388], [4.439, 8.904, 8.659], [12.716, 9.289, 2.699], [6.568, 8.933, 4.816], [13.614, 8.087, 6.382], [9.273, 3.954, 5.791], [2.82, 11.832, 0.328], [11.037, 0.668, 5.789], [11.864, 11.456, 2.144], [13.408, 3.453, 11.023], [4.754, 0.854, 10.418], [3.417, 7.176, 3.918], [12.712, 2.653, 3.085], [5.629, 10.113, 1.262], [5.676, 7.291, 12.143], [6.376, 5.476, 9.172], [4.01, 1.264, 0.002], [4.79, 11.344, 11.354], [14.021, 6.044, 2.572], [5.764, 4.583, 4.962], [11.345, 3.602, 9.985], [3.455, 4.344, 11.499], [6.17, 12.431, 7.818], [8.06, 13.107, 11.256], [6.794, 3.57, 12.427], [2.637, 3.09, 8.301], [6.724, 6.521, 1.734], [8.065, 3.558, 2.086], [2.447, 12.718, 7.569], [8.92, 9.333, 2.212], [0.631, 13.823, 2.599], [13.706, 10.824, 12.956], [0.976, 0.178, 6.237], [8.352, 1.539, 8.613], [7.856, 9.331, 9.641], [10.095, 8.639, 5.803], [12.621, 11.656, 5.701], [12.458, 9.101, 9.79], [2.376, 8.129, 0.302], [12.411, 0.759, 13.793], [9.059, 1.461, 1.615], [13.392, 3.459, 7.06], [3.962, 13.753, 3.671], [13.221, 7.044, 12.525]], "Si": [[12.993, 6.922, 10.257], [1.309, 2.531, 6.572], [11.705, 11.273, 13.968], [7.582, 3.358, 4.336], [5.601, 5.176, 11.327], [13.502, 4.096, 1.421], [5.818, 13.357, 11.664], [2.447, 12.426, 2.482], [2.005, 0.676, 4.123], [12.439, 9.148, 12.09], [8.668, 9.758, 4.432], [6.779, 8.632, 2.553], [3.364, 9.858, 1.407]]}}, "run_times": ["a learned potential's quench at 0.5 K/ps in LAMMPS, 4 melts to a run, 4 runs (400 atoms): 4,113 to 4,238 s each on 4 vCPUs (Intel Xeon).", "a learned potential's quench of 6 small cells in LAMMPS (80 atoms): 258 s on 4 vCPUs (AMD EPYC).", "r²SCAN-D3 relaxation, 6 runs (80 to 82 atoms): 198 to 570 s each on 16 vCPUs (AMD EPYC, Intel Xeon).", "r²SCAN-D3 single point, 6 runs (80 to 82 atoms): 10 to 23 s each on 16 vCPUs (AMD EPYC, Intel Xeon).", "HSE06 single point, 6 runs (80 to 82 atoms): 29 to 65 s each on 16 vCPUs (AMD EPYC, Intel Xeon)."]}